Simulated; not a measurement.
{"material": "amorphous Al₆₃Si₂₁Sc₁₆ oxide", "family": "silicate, aluminate and oxynitride glasses", "design": {"Al": 63, "Mg": 0, "Sr": 0, "La": 0, "Y": 0, "Sc": 16, "Ta": 0, "Ti": 0, "nitrogen": 0}, "nominal_atomic_percent": {"Al": 24.18, "Si": 8.06, "Sc": 6.14, "O": 61.61}, "method": "One small cell of this glass, which a learned potential quenched from the melt. r²SCAN in the DFT code relaxed the atoms without spin, in a cell whose volume the potential had set, and HSE06 was run on the result. A gap lies between a cell's highest filled and lowest empty levels at Γ, so tail and defect states count. The formation energy is from the elements' crystals and O₂ and N₂ molecules, with no correction. The quench is many orders of magnitude faster than any real melt's, and the glass has no hydrogen or pores, so a deposited film may be denser or lighter. This composition may crystallise or unmix when it is really melted.", "check_against_measurements": "None of these values has been checked against measurements.", "atoms_in_the_cell": {"Al": 19, "O": 48, "Sc": 5, "Si": 6}, "shows_crystalline_order": false, "formation_energy_ev_per_atom": -3.155, "r2scan_gap_ev": 4.392, "hse06_gap_ev": 5.515, "relaxation": {"converged": true, "steps": 10, "energy_change_ev": -0.098, "largest_force_left_ev_per_angstrom": 0.024}, "structure_from_the_learned_potential": {"cubic_cell_side_angstrom": 9.834, "positions_angstrom": {"Al": [[5.306, 1.257, 2.736], [5.176, 4.223, 6.21], [7.182, 6.418, 7.158], [8.334, 7.532, 9.284], [7.438, 4.685, 0.096], [0.904, 1.074, 1.404], [4.294, 6.866, 1.828], [2.695, 8.698, 9.717], [8.676, 9.297, 6.865], [0.135, 2.873, 3.769], [5.671, 9.186, 0.21], [8.303, 3.805, 7.022], [0.676, 9.421, 4.357], [5.15, 6.107, 4.483], [0.262, 6.721, 5.17], [6.208, 1.455, 6.528], [2.773, 8.552, 3.279], [1.787, 3.919, 0.153], [8.299, 9.22, 1.588]], "O": [[4.181, 9.548, 9.202], [1.582, 4.963, 1.557], [6.127, 3.583, 0.559], [9.82, 6.814, 8.66], [1.685, 0.237, 0.089], [4.089, 0.214, 3.518], [9.129, 7.758, 1.123], [1.354, 7.477, 3.851], [8.937, 0.99, 1.278], [2.476, 7.433, 8.545], [5.983, 0.804, 1.214], [9.429, 1.199, 4.394], [4.173, 7.272, 3.59], [7.455, 9.11, 9.795], [2.318, 9.509, 5.1], [6.543, 5.63, 3.571], [8.412, 3.612, 3.655], [1.256, 2.498, 2.442], [4.228, 5.131, 1.714], [1.3, 9.674, 2.723], [7.726, 8.035, 7.531], [6.682, 3.191, 6.312], [3.465, 3.146, 0.114], [6.095, 1.328, 8.269], [4.44, 2.75, 2.46], [5.711, 5.981, 6.251], [5.503, 7.678, 0.992], [2.796, 7.826, 1.517], [9.629, 8.482, 5.619], [4.596, 0.841, 6.156], [4.044, 3.441, 7.231], [1.364, 6.117, 6.411], [9.264, 0.695, 8.006], [2.903, 2.298, 4.825], [7.182, 6.113, 8.957], [1.791, 4.816, 8.47], [1.185, 4.074, 4.579], [8.283, 5.157, 1.549], [7.975, 9.191, 3.324], [2.064, 1.731, 7.497], [0.046, 2.993, 6.942], [7.501, 0.393, 5.874], [8.429, 5.44, 6.428], [8.047, 3.493, 8.767], [4.149, 4.664, 4.79], [0.699, 2.566, 9.595], [9.145, 6.138, 3.758], [6.57, 1.54, 3.888]], "Sc": [[7.501, 1.646, 9.668], [0.584, 6.574, 2.11], [2.783, 3.794, 3.346], [2.081, 3.722, 6.411], [3.912, 1.653, 8.347]], "Si": [[0.564, 1.883, 8.103], [7.843, 0.657, 4.258], [4.638, 3.686, 1.131], [8.001, 5.096, 3.176], [3.469, 0.815, 4.978], [1.391, 6.369, 8.045]]}}, "structure_relaxed_by_dft": {"cubic_cell_side_angstrom": 9.834, "positions_angstrom": {"Al": [[5.275, 1.286, 2.749], [5.177, 4.21, 6.199], [7.187, 6.391, 7.174], [8.337, 7.549, 9.282], [7.445, 4.706, 0.104], [0.884, 1.062, 1.398], [4.357, 6.899, 1.839], [2.702, 8.695, 9.713], [8.709, 9.261, 6.819], [0.109, 2.908, 3.754], [5.675, 9.188, 0.218], [8.3, 3.769, 7.052], [0.675, 9.568, 4.384], [5.151, 6.109, 4.492], [0.384, 6.724, 5.084], [6.195, 1.446, 6.526], [2.765, 8.511, 3.267], [1.787, 3.911, 0.136], [8.271, 9.233, 1.583]], "O": [[4.189, 9.549, 9.209], [1.578, 4.925, 1.559], [6.141, 3.581, 0.594], [9.804, 6.765, 8.684], [1.689, 0.227, 0.103], [4.057, 0.24, 3.512], [9.117, 7.788, 1.11], [1.488, 7.303, 3.783], [8.909, 1.014, 1.287], [2.467, 7.413, 8.566], [5.957, 0.817, 1.234], [9.391, 1.239, 4.39], [4.233, 7.306, 3.599], [7.447, 9.155, 9.764], [2.31, 9.501, 5.102], [6.538, 5.637, 3.566], [8.391, 3.636, 3.641], [1.249, 2.466, 2.471], [4.241, 5.171, 1.674], [1.251, 9.623, 2.74], [7.76, 8.012, 7.503], [6.677, 3.173, 6.324], [3.48, 3.145, 0.11], [6.08, 1.361, 8.273], [4.411, 2.782, 2.467], [5.709, 5.971, 6.256], [5.601, 7.709, 1.055], [2.862, 7.853, 1.507], [9.667, 8.488, 5.537], [4.588, 0.825, 6.151], [4.041, 3.433, 7.225], [1.362, 6.126, 6.416], [9.374, 0.598, 7.957], [2.863, 2.294, 4.836], [7.159, 6.131, 8.975], [1.784, 4.796, 8.446], [1.166, 4.085, 4.585], [8.297, 5.181, 1.551], [7.902, 9.228, 3.304], [2.094, 1.734, 7.493], [0.04, 2.945, 6.958], [7.503, 0.384, 5.874], [8.394, 5.383, 6.468], [8.035, 3.476, 8.802], [4.157, 4.651, 4.77], [0.7, 2.545, 9.589], [9.154, 6.164, 3.741], [6.522, 1.575, 3.93]], "Sc": [[7.414, 1.695, 9.744], [0.571, 6.562, 2.061], [2.734, 3.812, 3.346], [2.084, 3.709, 6.432], [3.92, 1.646, 8.372]], "Si": [[0.591, 1.837, 8.105], [7.801, 0.679, 4.252], [4.633, 3.712, 1.142], [8.002, 5.127, 3.175], [3.456, 0.816, 4.98], [1.38, 6.354, 8.047]]}}, "run_times": ["a learned potential's quench at 7 K/ps in LAMMPS, 4 melts to a run, 4 runs (399 to 401 atoms): 3,397 to 5,427 s each on 4 vCPUs (AMD EPYC, Intel Xeon).", "a learned potential's quench of 6 small cells in LAMMPS (78 atoms): 309 s on 4 vCPUs (AMD EPYC).", "r²SCAN relaxation, 6 runs (78 to 81 atoms): 14 to 43 s each on 16 vCPUs (AMD EPYC).", "r²SCAN single point, 6 runs (78 to 81 atoms): 5 to 9 s each on 16 vCPUs (AMD EPYC, Intel Xeon).", "HSE06 single point, 6 runs (78 to 81 atoms): 15 to 28 s each on 16 vCPUs (AMD EPYC, Intel Xeon)."]}